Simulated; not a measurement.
{"formula": "AgRhF4", "space_group": "P2_1/c", "property": "electric field gradients and quadrupole couplings", "method": {"name": "r²SCAN", "program": "dft", "known_error": "In our tests on 74 crystals, 83 quadrupole couplings of various elements lay typically 10% from the measured ones, and within 25% four times in five, though small ones can be far off."}, "notes": ["The gradients are for atoms at rest. Vzz is the tensor's principal value of largest size. A site's number counts its element's sites in the structure's order.", "The remaining notes are on the crystal's structure and ground state.", "r²SCAN puts Cu's and Ag's filled d levels too high, so such a compound's gap is typically 1 to 2 eV too narrow, and can close."], "caution": "Some of these results are doubtful; see the notes after them.", "values": {"sites": {"Ag": {"Vzz_1e21_V_per_m2": 10.5, "asymmetry": 0.62, "Vzz_axis": "at 84° to its shortest bond (to F)"}, "Rh": {"Vzz_1e21_V_per_m2": -8.03, "asymmetry": 0.14}, "F1": {"Vzz_1e21_V_per_m2": 16.1, "asymmetry": 0.36}, "F2": {"Vzz_1e21_V_per_m2": 15.9, "asymmetry": 0.83}}}, "structure": {"cell": {"a": 6.086, "b": 4.974, "c": 5.222, "beta": 95.63}, "sites": [["Ag", "2a", 0, 0, 0], ["Rh", "2d", 0.5, 0, 0.5], ["F", "4e", 0.1963, 0.1244, 0.4009], ["F", "4e", 0.3928, 0.6674, 0.3118]], "relaxed_in": "r²SCAN", "starting_structure": "a guess, made by putting other elements into another crystal's structure, and relaxing or resizing it with learned potentials"}, "ground_state": {"method": "r²SCAN", "program": "dft", "energy_above_hull_meV_per_atom": 4, "magnetic_order": "none"}, "notes_on_the_results": {"notes": ["By Löwdin's projections, Ag's d orbitals hold 9.92 electrons, and dxy + dx²−y² − (dxz + dyz)/2 − dz² is −0.01, with z along the axis of Vzz. These counts move charge from anions to cations, so they compare only between sites with like neighbours, and to about 0.03 electron. A positive imbalance makes Vzz more positive, but uneven p orbitals, which aren't counted, often outweigh it.", "Where the asymmetry is near 1, Vzz's sign and axis say little."]}, "run_times": {"this_property": ["r²SCAN single point with electric field gradients (12 atoms, 224 k-points): 15 s on 4 vCPUs (AMD EPYC).", "r²SCAN single point (12 atoms, 224 k-points): 24 s on 4 vCPUs (AMD EPYC).", "Together these used 2.6 vCPU-minutes."]}}